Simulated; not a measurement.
{"property": "local vibrational modes of a defect", "host": "zinc-blende CdTe", "formula": "CdTe", "defect": "Na on a site of Cd paired with an interstitial H", "symbol": "Na_Cd–H_i", "charge": "0", "space_group_of_the_host": "F-43m", "series": ["Local modes of an interstitial H paired with another defect, in zinc-blende CdTe", "Local modes of Na_Cd–H_i in zinc-blende CdTe, by charge", "Local modes of Na_Cd–H_i(0) across hosts"], "method": "Every value is calculated by DFT, and not measured, in the plane-wave PAW program VASP 6.6.1, and is in the meta-GGA r²SCAN unless it's under another method's name. The cell has 64 sites, on the lattice of r²SCAN in our DFT code, with a shifted 2×2×2 k-mesh, a cutoff of 500 eV and the PAW files Cd_GW, H_GW, Na_pv and Te_GW. Each run began with a rough one in PBEsol. The form and spin that it starts from were the lowest at this charge in HSE06, in a search of many sites, shapes and spins in our DFT code, on an earlier build, in which this charge is stable for some Fermi levels. That leaves out states whose carrier spreads into the host's bands. Such a search misses a lower form in about 4% of cases. r²SCAN relaxed that start, and moved each light atom (H#2 and Na#1) by ±0.02 Å along three axes. The other force constants began as the perfect supercell's in r²SCAN, with guessed springs for new bonds. Those that a local mode needs were then calculated, by further moves along it, until at least 95% of it lay along calculated moves. That analysis is by our own code. To compare methods, r²SCAN, the screened hybrid HSE06 and the GGAs PBEsol and RPBE were each set to relax the defect in a cell of 64 sites with one k-point, and to move it there along the highest of those modes, up to three (only the highest of a degenerate set), allowing for a small change in their shape. All keep that one lattice. Each method's own would change its values. A stretch's anharmonic levels solve Schrödinger's equation on r²SCAN's curve along that mode alone. That leaves out its coupling to bends, rotation and the neighbours' own motion, which matters most for H between two atoms or in a strong hydrogen bond. There is no dispersion term, spin–orbit coupling, temperature or zero-point expansion of the lattice.", "lab_check": "For modes of H, r²SCAN passed a check against 43 measured lines, mostly stretches, in Si, Ge, III–V and II–VI compounds and oxides. Taking the anharmonic fundamental where one is given, it was 3.3% off on average and 12% at worst, and its changes between defects in one host were 15% off, with the right sign in all 61 that were over 3%. Ten of those stretches have only a harmonic value, which was 5% too high on average. With the same anharmonic shifts, HSE06 was about 4% off (mostly too high), PBEsol 6% (mostly too low) and RPBE 3%. For modes of heavier atoms, r²SCAN passed a check against 45 measured lines in semiconductors, with none in an oxide. It found no mode for one. Its harmonic values of the rest were 2.0% off on average and 9% at worst, and its changes between defects in one host were 8% off, with the right sign in 269 of the 270 that were over 3%. HSE06 was about 2% off, and PBEsol and RPBE 3 to 4% too low. Over both H and heavier atoms, 45 isotope shifts were 4.6% off. Most of the measured lines were read in abstracts, reviews and tables, and no mode in a gap of the host's bands was among them.", "known_error": "No larger cell was tried in this host. In silicon, a cell of this size with this k-mesh mostly gave wavenumbers up to 3% lower than one of 216 sites, and another structure for H beside Pt or Ag. Harder PAW files at 950 eV changed 115 defects' modes by 0.5% on average and 7% at most. Moving every atom changed three defects' by at most 0.2%. A mode near a band's edge can count as local in one cell and not in another, and one can be missed if it's weakly localised, above all in a gap, or if it lies mostly on a displaced neighbour. Under 1,000 cm⁻¹ HSE06's values, which come from its forces, are now and then rough. ", "definitions": "A local mode here lies outside the perfect crystal's phonon bands (over 1% above their top, or in a gap and 2.5% clear of them), and has at least 30% of its kinetic energy on the light atoms and their neighbours. The defect's other atoms may have modes of their own, which are given apart, and only where they were calculated and lie over 2% above the bands. The point group is that of the atoms within about 3 Å of the defect, to 0.05 Å. Modes that it makes degenerate are given as one, at their mean, since the cell's shape and its k-points can split them, and can lower the point group too. Wavenumbers are harmonic unless they're called anharmonic, and are for each element's commonest isotope. Whether a mode shows in infrared absorption or Raman scattering isn't calculated. A light atom's force constants and own wavenumbers are with every other atom held, along its three principal axes, and aren't lines of a spectrum. Its quartiles are those of the wavenumbers among which its kinetic energy along that axis is shared once all atoms move. Inside the host's bands these are rough, since they rest mostly on the perfect crystal's force constants, and are no sharp lines. A small v is a vacancy.", "notes": ["RPBE has no values, as by our test it relaxed to another structure, or put the unpaired electrons elsewhere."], "structure_in_r²SCAN": {"shape": "One Na lies between the sites, with 6 Te at 3.00 to 3.55 Å, 3 Cd at 3.23 Å and 1 H at 3.64 Å. One H lies between the sites, with 1 Te at 1.66 Å. A 4-fold site of Cd is empty, 2.24 Å from the Na and 1.41 Å from the H. Those two atoms are 3.64 Å apart.", "point_group": "C3v", "atoms_Å": {"Na#1": "0.000 0.000 0.000", "H#2": "-2.106 -2.102 2.102", "Te#3": "-3.065 -3.063 3.063", "Te#4": "0.301 -2.967 -0.304", "Te#5": "0.301 0.304 2.967", "Te#6": "-2.968 0.303 -0.303", "Cd#7": "2.015 -1.519 -2.018", "Cd#8": "2.014 2.018 1.519", "Cd#9": "-1.521 2.017 -2.017", "Te#10": "3.520 0.323 -0.323", "Te#11": "0.321 0.323 -3.523", "Te#12": "0.321 3.524 -0.323", "Te#13": "3.689 -2.980 -3.691", "Te#14": "-2.982 3.691 -3.691", "Te#15": "3.689 3.692 2.980"}, "largest_force_left_eV/Å": 0.01}, "electrons_in_r²SCAN": {"net_spin_μB": 0, "least_gap_within_one_spin_at_the_k_point_eV": 2.07, "energies_of_other_net_spins_above_it_unrelaxed_with_64_sites_and_one_k_point_eV": {"2 μB": 2.02}}, "top_of_the_host's_phonon_bands_in_r²SCAN": "158 cm⁻¹, from the force constants of a perfect cell of 216 sites. Those lack the long-range field of the longest longitudinal optical waves, which may lie higher, or in a gap. Without that field a gap among the optical bands can also close, and a mode in it then isn't listed.", "local_modes": [{"r²SCAN_wavenumber_cm⁻¹": 2083, "degeneracy": 1, "lies": "1216% above the host's phonon bands", "motion": "It mainly stretches Te#3–H#2.", "shares_of_its_kinetic_energy": {"H#2": 0.99}, "moves_for_a_longest_of_1": {"H#2": "0.58 0.58 -0.58"}, "changes_of_bonds_with_those_moves": {"H#2–Te#3": 1.01, "Na#1–H#2": -1.0}, "direction_of_H#2's_move": "0° from a ⟨111⟩ direction", "isotopes_in_r²SCAN": [{"change": "D in place of H at H#2", "wavenumber_cm⁻¹": 1479, "shift_cm⁻¹": -603.9, "ratio_of_H's_to_D's": 1.408}], "anharmonic_in_r²SCAN": {"fundamental_cm⁻¹": 1996, "change_from_the_harmonic_%": -4.1, "first_overtone_cm⁻¹": 3905, "fundamental_with_D_cm⁻¹": 1435, "ratio_of_H's_to_D's": 1.391, "change_in_Te#3–H#2_in_Å_and_energy_in_eV": ["-0.324 1.430", "-0.162 0.272", "0.000 0.000", "0.162 0.163", "0.324 0.510", "0.486 0.907"]}, "by_method_with_64_sites_and_one_k_point_cm⁻¹": {"r²SCAN": 2088, "HSE06": 2111, "PBEsol": 1990}, "methods'_range_as_%_of_their_mean": 5.8}, {"r²SCAN_wavenumber_cm⁻¹": 380, "degeneracy": 2, "split_in_this_cell_into_cm⁻¹": [381, 379], "lies": "140% above the host's phonon bands", "motion": "H#2 moves across its bond to Te#3: a bend, or wag.", "shares_of_its_kinetic_energy": {"H#2": 0.98}, "isotopes_in_r²SCAN": [{"change": "D in place of H at H#2", "wavenumber_cm⁻¹": 272, "shift_cm⁻¹": -107.8, "ratio_of_H's_to_D's": 1.396}], "by_method_with_64_sites_and_one_k_point_cm⁻¹": {"r²SCAN": 384, "HSE06": 398, "PBEsol": 371}, "methods'_range_as_%_of_their_mean": 7.0}, {"r²SCAN_wavenumber_cm⁻¹": 194, "degeneracy": 2, "split_in_this_cell_into_cm⁻¹": [194, 194], "lies": "22% above the host's phonon bands", "shares_of_its_kinetic_energy": {"Na#1": 0.75, "Te#4": 0.05, "Te#5": 0.05, "Te#6": 0.05, "Cd#7": 0.03, "Cd#8": 0.03, "Cd#9": 0.03}, "by_method_with_64_sites_and_one_k_point_cm⁻¹": {"r²SCAN": 195, "HSE06": 197, "PBEsol": 191}, "methods'_range_as_%_of_their_mean": 3.3}, {"r²SCAN_wavenumber_cm⁻¹": 161, "degeneracy": "none, as these are two separate modes, which are given here at their mean", "split_in_this_cell_into_cm⁻¹": [164, 159], "lies": "2% above the host's phonon bands, but so near them that the longest longitudinal optical waves, which the cell lacks, may reach it", "motion": "It's mostly a motion of other atoms, with under a tenth of its kinetic energy on H#2 and Na#1.", "shares_of_its_kinetic_energy": {"Cd#7": 0.09, "Cd#9": 0.09, "Cd#8": 0.08, "Te#6": 0.08, "Te#5": 0.08, "Te#4": 0.08, "Na#1": 0.07, "Te#13": 0.06, "Te#14": 0.05, "Te#15": 0.05}}], "light_atoms_in_r²SCAN": [{"atom": "H#2", "neighbours_Å": {"Te#3": 1.663}, "principal_axes": [{"axis": "-0.58 -0.58 0.58", "force_constant_eV/Å²": 16.0, "own_wavenumber_cm⁻¹": 2075, "quartiles_cm⁻¹": [2080, 2080, 2080]}, {"axis": "-0.76 0.64 -0.12", "force_constant_eV/Å²": 0.53, "own_wavenumber_cm⁻¹": 377, "quartiles_cm⁻¹": [380, 380, 380]}, {"axis": "0.30 0.51 0.81", "force_constant_eV/Å²": 0.52, "own_wavenumber_cm⁻¹": 375, "quartiles_cm⁻¹": [380, 380, 380]}], "harmonic_zero_point_energy_saved_by_D_meV": 51}, {"atom": "Na#1", "neighbours_Å": {"Te#4": 2.998, "Te#5": 2.998, "Te#6": 2.998, "Cd#8": 3.231, "Cd#7": 3.231, "Cd#9": 3.232, "Te#10": 3.55, "Te#11": 3.553, "Te#12": 3.553, "H#2": 3.643}, "principal_axes": [{"axis": "0.25 -0.80 -0.54", "force_constant_eV/Å²": 2.72, "own_wavenumber_cm⁻¹": 179, "quartiles_cm⁻¹": [190, 190, 190]}, {"axis": "0.78 -0.17 0.61", "force_constant_eV/Å²": 2.71, "own_wavenumber_cm⁻¹": 179, "quartiles_cm⁻¹": [190, 190, 190]}, {"axis": "-0.58 -0.58 0.58", "force_constant_eV/Å²": 1.23, "own_wavenumber_cm⁻¹": 121, "quartiles_cm⁻¹": [100, 120, 140]}]}], "bonds_by_method_with_64_sites_and_one_k_point_Å": {"H#2–Te#3": {"r²SCAN": 1.663, "HSE06": 1.661, "PBEsol": 1.683}, "mean from Na#1 to Te#4, Te#5 and Te#6": {"r²SCAN": 2.996, "HSE06": 2.977, "PBEsol": 2.993}}, "host_crystal": {"primitive_cell_Å": ["3.2787 -3.2787 0.0000", "-3.2787 0.0000 -3.2787", "3.2787 3.2787 0.0000"], "supercell_matrices": {"64 sites": [[-2, -4, -2], [-2, 0, 2], [-2, 0, -2]]}}, "run_times": ["r²SCAN relaxation, force constants and local modes, in VASP, in the small cell, on a 2×2×2 k-mesh (65 atoms): 10,108 s on 32 vCPUs (Intel Xeon).", "r²SCAN relaxation and displacements, in VASP, in the small cell (65 atoms): 736 s on 32 vCPUs (Intel Xeon).", "HSE06 relaxation and displacements, in VASP, in the small cell (65 atoms): 4,980 s on 32 vCPUs (AMD EPYC).", "PBEsol relaxation and displacements, in VASP, in the small cell (65 atoms): 499 s on 32 vCPUs (AMD EPYC).", "RPBE relaxation and displacements, in VASP, in the small cell (65 atoms): 593 s on 32 vCPUs (AMD EPYC).", "r²SCAN single point at another spin, in VASP, in the small cell (65 atoms): 128 s on 32 vCPUs (AMD EPYC)."]}